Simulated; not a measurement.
{"series": "Pairs of Sc on a site of Hf with a defect on a site of Hf in polar Hf0.5Zr0.5O2 with its cations ordered, at the charge -2", "what_changes": "the partner", "about": "These values are gathered from the members' own records, and the series may have further members that aren't given here. A pair of members is compared in the methods that have both. The methods disagree on it if two put it in opposite orders, each by more than any stated margin, and it's otherwise too close to tell if one is within that margin. Signs are counted likewise. A percentage is null where the mean size is within the margin. Agreement between methods doesn't show that they're right.", "quantities": [{"quantity": "the relaxation volume with the Fermi level tied to the valence band's edge, in Å³", "methods_and_checks": ["Plane-wave PAW DFT, from supercells' stresses, with each method on its own lattice. Against measurements, and as a share of their mean size, HSE06 missed the volumes of 12 dopants in Si, Ge, GaAs and diamond by 20% on average, the pressure shifts of 16 levels in Si, Ge, GaAs and InP by 19%, and the traceless dipoles of 6 defects in Si and diamond by 26%, with every clear sign right. Most of those levels' shifts are largely the band's own. No other host was checked, and so no oxide or nitride."], "members": [{"member": "Sc on a site of Hf", "note": "In the search this pair lay above its separated parts at every Fermi level, so it isn't bound, and would last only while they can't move.", "HSE06": 2.1, "DD-r²SCAN": 2.4, "r²SCAN": 2.4}, {"member": "Y on a site of Hf", "note": "In the search this pair lay above its separated parts at every Fermi level, so it isn't bound, and would last only while they can't move.", "HSE06": 8.3, "DD-r²SCAN": 8.7, "r²SCAN": 8.7}], "agreement": {"margin": 0.7, "all methods": {"on_each_member's_sign": {"agree": 2, "disagree": 0}, "on_each_pair's_order": {"agree": 1, "disagree": 0}}, "DD-r²SCAN against HSE06": {"on_each_member's_sign": {"agree": 2, "disagree": 0}, "on_each_pair's_order": {"agree": 1, "disagree": 0}, "mean_difference": 0.35, "mean_absolute_difference_as_percent_of_the_mean_size": 6.7, "mean_absolute_difference_in_changes_between_members_as_percent_of_their_mean_size": 1.6}, "r²SCAN against HSE06": {"on_each_member's_sign": {"agree": 2, "disagree": 0}, "on_each_pair's_order": {"agree": 1, "disagree": 0}, "mean_difference": 0.35, "mean_absolute_difference_as_percent_of_the_mean_size": 6.7, "mean_absolute_difference_in_changes_between_members_as_percent_of_their_mean_size": 1.6}}}]}